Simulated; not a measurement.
{"material": "amorphous Si₉₅Sc₅ oxynitride with 23% N", "family": "silicate, aluminate and oxynitride glasses", "design": {"Al": 0, "Mg": 0, "Sr": 0, "La": 0, "Y": 0, "Sc": 5, "Ta": 0, "Ti": 0, "nitrogen": 23}, "nominal_atomic_percent": {"Si": 34.28, "Sc": 1.8, "O": 49.22, "N": 14.7}, "method": "One small cell of this glass, which a learned potential quenched from the melt. r²SCAN in the DFT code relaxed the atoms without spin, in a cell whose volume the potential had set, and HSE06 was run on the result. A gap lies between a cell's highest filled and lowest empty levels at Γ, so tail and defect states count. The formation energy is from the elements' crystals and O₂ and N₂ molecules, with no correction. The quench is many orders of magnitude faster than any real melt's, and the glass has no hydrogen or pores, so a deposited film may be denser or lighter. This composition may crystallise, unmix or lose nitrogen when it is really melted.", "check_against_measurements": "None of these values has been checked against measurements.", "atoms_in_the_cell": {"N": 12, "O": 39, "Sc": 2, "Si": 27}, "shows_crystalline_order": false, "formation_energy_ev_per_atom": -2.42, "r2scan_gap_ev": 2.568, "hse06_gap_ev": 3.74, "relaxation": {"converged": true, "steps": 7, "energy_change_ev": -0.133, "largest_force_left_ev_per_angstrom": 0.037}, "structure_from_the_learned_potential": {"cubic_cell_side_angstrom": 10.218, "positions_angstrom": {"N": [[9.506, 7.673, 5.836], [3.021, 6.227, 1.242], [7.321, 9.963, 2.119], [8.865, 0.095, 4.412], [4.208, 6.256, 3.787], [2.206, 0.413, 6.776], [8.294, 4.27, 8.797], [5.507, 9.791, 7.351], [4.07, 5.758, 6.572], [3.666, 8.349, 5.73], [1.137, 0.82, 9.377], [9.934, 9.343, 7.879]], "O": [[1.724, 6.653, 5.486], [10.054, 5.046, 6.663], [9.552, 1.327, 2.172], [10.046, 9.363, 1.027], [2.323, 8.776, 0.198], [9.464, 6.755, 8.419], [6.201, 5.115, 2.161], [9.802, 8.038, 3.129], [6.13, 9.357, 4.619], [2.097, 2.91, 8.012], [7.383, 8.086, 7.783], [6.709, 1.643, 4.209], [3.315, 0.516, 4.155], [0.835, 4.871, 9.081], [4.708, 0.114, 1.858], [9.077, 4.619, 1.769], [1.126, 9.299, 4.886], [6.139, 9.293, 9.946], [3.05, 8.501, 2.81], [7.412, 3.17, 6.347], [0.975, 1.56, 4.455], [6.535, 2.01, 8.479], [1.309, 4.34, 2.706], [8.239, 7.242, 1.065], [2.44, 7.082, 8.657], [5.339, 7.829, 1.768], [3.881, 3.935, 2.543], [2.044, 0.506, 1.83], [3.938, 1.269, 8.693], [9.324, 3.1, 3.918], [3.61, 4.876, 9.005], [5.634, 3.97, 4.541], [9.83, 5.596, 4.136], [9.146, 1.835, 7.781], [8.64, 0.672, 9.939], [5.09, 1.962, 6.278], [5.038, 7.267, 8.697], [2.339, 3.554, 0.476], [0.599, 6.951, 0.726]], "Sc": [[1.629, 8.582, 6.87], [7.625, 5.336, 0.79]], "Si": [[2.217, 4.034, 9.152], [1.394, 10.059, 0.51], [7.215, 0.149, 3.851], [2.36, 1.319, 8.184], [9.654, 5.137, 8.269], [3.879, 6.222, 8.118], [3.494, 6.673, 5.349], [9.939, 4.38, 3.084], [9.724, 1.551, 3.799], [2.092, 7.155, 0.106], [5.888, 9.309, 1.338], [7.856, 2.877, 7.914], [6.221, 2.725, 5.348], [3.941, 7.202, 2.385], [8.987, 8.021, 7.51], [1.986, 0.511, 5.129], [5.041, 9.212, 5.82], [9.788, 8.837, 4.55], [3.314, 10.098, 2.65], [5.276, 1.264, 7.759], [9.726, 0.599, 8.668], [2.608, 4.533, 1.75], [0.134, 6.151, 5.529], [8.726, 0.3, 1.266], [9.671, 7.729, 1.536], [6.002, 8.567, 8.495], [5.072, 4.797, 3.269]]}}, "structure_relaxed_by_dft": {"cubic_cell_side_angstrom": 10.218, "positions_angstrom": {"N": [[9.523, 7.672, 5.851], [3.014, 6.227, 1.263], [7.314, 9.952, 2.117], [8.853, 0.097, 4.43], [4.227, 6.242, 3.779], [2.205, 0.441, 6.775], [8.305, 4.264, 8.789], [5.479, 9.796, 7.362], [3.972, 5.682, 6.559], [3.694, 8.297, 5.774], [1.152, 0.81, 9.374], [9.939, 9.333, 7.89]], "O": [[1.714, 6.677, 5.438], [10.075, 5.042, 6.65], [9.527, 1.34, 2.186], [10.062, 9.375, 1.025], [2.346, 8.779, 0.229], [9.437, 6.747, 8.414], [6.18, 5.08, 2.119], [9.812, 8.062, 3.13], [6.114, 9.388, 4.636], [2.091, 2.923, 8.031], [7.382, 8.113, 7.809], [6.728, 1.657, 4.162], [3.304, 0.527, 4.154], [0.843, 4.902, 9.064], [4.712, 0.128, 1.86], [9.091, 4.574, 1.766], [1.119, 9.318, 4.904], [6.115, 9.293, 9.939], [3.076, 8.509, 2.829], [7.442, 3.139, 6.328], [0.973, 1.577, 4.431], [6.549, 2.019, 8.474], [1.313, 4.349, 2.742], [8.257, 7.233, 1.068], [2.431, 7.105, 8.659], [5.324, 7.835, 1.748], [3.874, 3.914, 2.553], [2.07, 0.522, 1.821], [3.951, 1.304, 8.684], [9.319, 3.106, 3.945], [3.606, 4.905, 9.042], [5.651, 3.969, 4.531], [9.801, 5.609, 4.119], [9.158, 1.817, 7.781], [8.629, 0.658, 9.943], [5.127, 1.931, 6.254], [5.032, 7.248, 8.647], [2.298, 3.573, 0.487], [0.607, 6.962, 0.725]], "Sc": [[1.639, 8.576, 6.893], [7.643, 5.306, 0.806]], "Si": [[2.218, 4.06, 9.163], [1.413, 10.06, 0.513], [7.205, 0.149, 3.855], [2.374, 1.345, 8.189], [9.657, 5.135, 8.249], [3.85, 6.205, 8.086], [3.484, 6.63, 5.329], [9.941, 4.37, 3.096], [9.705, 1.552, 3.813], [2.104, 7.162, 0.106], [5.87, 9.305, 1.327], [7.874, 2.878, 7.907], [6.244, 2.721, 5.33], [3.943, 7.194, 2.389], [8.978, 8.02, 7.523], [1.976, 0.534, 5.128], [5.014, 9.231, 5.834], [9.788, 8.84, 4.567], [3.32, 10.101, 2.655], [5.297, 1.273, 7.755], [9.735, 0.588, 8.672], [2.602, 4.527, 1.766], [0.141, 6.146, 5.512], [8.727, 0.288, 1.272], [9.679, 7.738, 1.535], [5.98, 8.557, 8.487], [5.076, 4.777, 3.257]]}}, "run_times": ["a learned potential's quench at 7 K/ps in LAMMPS, 4 melts to a run, 4 runs (399 to 402 atoms): 4,401 to 5,748 s each on 4 vCPUs (AMD EPYC).", "a learned potential's quench of 6 small cells in LAMMPS (80 atoms): 212 s on 4 vCPUs (AMD EPYC).", "r²SCAN relaxation, 6 runs (78 to 80 atoms): 26 to 52 s each on 16 vCPUs (Intel Xeon).", "r²SCAN single point, 6 runs (78 to 80 atoms): 6 to 13 s each on 16 vCPUs (Intel Xeon).", "HSE06 single point, 6 runs (78 to 80 atoms): 13 to 38 s each on 16 vCPUs (Intel Xeon)."]}